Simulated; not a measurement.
{"property": "energy of slip along a plane", "host": "Ti", "host_structure": "hcp", "slip": "slip by 1/3[-1 2 -1 0] on (1 0 -1 0)", "condition": "+2% of biaxial strain", "series": ["The slip by 1/3[-1 2 -1 0] on (1 0 -1 0) in hcp Ti, by biaxial strain"], "definition": "It's the generalised stacking-fault energy: the excess over the perfect crystal, for each unit of area, as the crystal above a plane slips on that below. Its highest value is the unstable fault energy, and isn't a dislocation's Peierls barrier. On the straight path the atoms and the cell relax only along the normal. Its second half mirrors its first. On the free path they also relax sideways, at right angles to the vector. No atom relaxes along the vector, and the plane keeps its smallest cell, so a lower route may exist. The strain lies in the fault's plane, and the crystal is free along the normal.", "method": "r²SCAN, with plane waves and PAW, in a leaning periodic cell of 18 atoms with no vacuum, and one slip plane in its 22 Å. The learned potential PET-MAD mapped 121 shifts, up to 1.0 Å to either side of the straight path, in the unstrained neutral crystal. Its lowest route gave the free path's starts. The plane waves faded out smoothly about a cutoff of 360 eV, with Gaussian smearing of 0.2 eV, and energies are taken to zero width. It was relaxed on 15×10×2 k-points, and its energy is on 29×18×4. The DFT code's search for lower electronic states ran on each final structure, and included magnetic ones. PBEsol, RPBE and LDA repeated the highest points as single points on r²SCAN's structures, at 330, 330 and 330 eV. The structures were scaled by 0.989 for PBEsol, 1.011 for RPBE and 0.976 for LDA, which brings the pure host to that functional's own volume. There is no spin–orbit coupling, and no vibration or temperature. Neighbours are listed out to 3.51 Å, or to 1.22 times the nearest one's distance if that is more.", "known_errors": "The energy of slip hasn't been checked against measurements. Cells half as long again moved six curves' tops by 0.3% on average. A search on a wider grid, with about four times the points, found no lower unbroken path for any of 20 curves drawn at random. The effect of strain or of carriers hasn't been checked against measurements.", "doubts": ["Some of these results are doubtful; see the notes after them."], "geometry_r2SCAN": {"vector_in_the_printed_cells_ang": [-2.995, 0.0, 0.0], "its_length_ang": 2.995, "gap_between_the_atomic_planes_ang": 1.732}, "straight_path": {"highest_energy_mJ_per_m2": {"r2SCAN": 376, "PBEsol": 373, "RPBE": 392, "LDA": 338}, "agreement": "The methods agree on the sign. They span 54, or 15% of their mean size.", "its_share_of_the_vector": 0.42, "steepest_slope_r2SCAN_GPa": 4.81, "curve_r2SCAN": {"share_of_the_vector": [0.1, 0.2, 0.3, 0.4, 0.42, 0.5], "energy_mJ_per_m2": [75.9, 213, 313, 374, 376, 371], "restoring_stress_GPa": [4.4, 3.89, 2.89, 0.57, 0.17, 0.0], "expansion_along_the_normal_ang": [0.01, 0.07, 0.14, 0.18, 0.19, 0.21], "largest_moment_muB": [0.0, 0.49, 0.61, 0.55, 0.52, 0.47], "shortest_distance_across_the_plane_ang": ["Ti–Ti 2.79", "Ti–Ti 2.73", "Ti–Ti 2.69", "Ti–Ti 2.66", "Ti–Ti 2.65", "Ti–Ti 2.64"]}, "at_the_highest_point_r2SCAN": {"on_the_coarser_mesh_mJ_per_m2": 376, "nearest_inequivalent_atoms": [{"element": "Ti", "height_ang": -4.25, "neighbours_ang": "2 Ti at 2.855, 2 Ti at 2.895, 2 Ti at 2.902, 4 Ti at 2.931, 2 Ti at 2.995", "moment_muB": -0.12}, {"element": "Ti", "height_ang": -3.39, "neighbours_ang": "2 Ti at 2.836, 4 Ti at 2.931, 2 Ti at 2.944, 2 Ti at 2.975, 2 Ti at 2.995", "moment_muB": -0.02}, {"element": "Ti", "height_ang": -1.82, "neighbours_ang": "1 Ti at 2.649, 2 Ti at 2.836, 2 Ti at 2.855, 4 Ti at 2.975, 2 Ti at 2.995", "moment_muB": 0.44}, {"element": "Ti", "height_ang": -0.82, "neighbours_ang": "1 Ti at 2.649, 6 Ti at 2.975, 2 Ti at 2.995, 2 Ti at 3.137, 2 Ti at 3.358", "moment_muB": -0.52}], "cell_ang": [[2.995, 0.0, 0.0], [0.0, 4.732, 0.0], [0.24, 0.0, 22.685]], "atoms_ang": ["Ti 2.995 3.549 0.846", "Ti 1.497 1.183 1.635", "Ti 1.497 3.549 3.342", "Ti 2.995 1.183 4.160", "Ti 2.995 3.549 5.827", "Ti 1.497 1.183 6.694", "Ti 1.497 3.549 8.258", "Ti 2.995 1.183 9.265", "Ti 1.737 3.549 10.896", "Ti 0.240 1.183 11.903", "Ti 0.240 3.549 13.467", "Ti 1.737 1.183 14.333", "Ti 1.737 3.549 16.001", "Ti 0.240 1.183 16.819", "Ti 0.240 3.549 18.526", "Ti 1.737 1.183 19.314", "Ti 1.737 3.549 21.032", "Ti 0.240 1.183 21.814"]}}, "free_path": {"highest_energy_mJ_per_m2": {"r2SCAN": 359, "PBEsol": 347, "RPBE": 345, "LDA": 325}, "agreement": "The methods agree on the sign. They span 34, or 10% of their mean size.", "its_share_of_the_vector": 0.4, "curve_r2SCAN": {"share_of_the_vector": [0.1, 0.2, 0.3, 0.4, 0.5, 0.6, 0.7, 0.8, 0.9], "energy_mJ_per_m2": [75.9, 213, 314, 359, 346, 359, 314, 213, 75.9], "restoring_stress_GPa": [4.4, 3.93, 2.9, -0.26, 0.0, 0.26, -2.9, -3.93, -4.4], "expansion_along_the_normal_ang": [0.01, 0.06, 0.13, 0.12, 0.13, 0.12, 0.13, 0.06, 0.01], "move_to_the_side_ang": [0.0, 0.0, -0.01, -0.25, -0.26, -0.25, -0.01, 0.0, 0.0], "largest_moment_muB": [0.0, 0.49, 0.61, 0.0, 0.0, 0.0, 0.61, 0.49, 0.0], "shortest_distance_across_the_plane_ang": ["Ti–Ti 2.79", "Ti–Ti 2.73", "Ti–Ti 2.69", "Ti–Ti 2.70", "Ti–Ti 2.69", "Ti–Ti 2.70", "Ti–Ti 2.69", "Ti–Ti 2.73", "Ti–Ti 2.79"]}, "at_the_highest_point_r2SCAN": {"on_the_coarser_mesh_mJ_per_m2": 358, "nearest_inequivalent_atoms": [{"element": "Ti", "height_ang": -4.2, "neighbours_ang": "2 Ti at 2.856, 1 Ti at 2.889, 2 Ti at 2.896, 2 Ti at 2.907, 3 Ti at 2.936, 2 Ti at 2.995"}, {"element": "Ti", "height_ang": -3.39, "neighbours_ang": "1 Ti at 2.832, 3 Ti at 2.897, 2 Ti at 2.924, 2 Ti at 2.931, 2 Ti at 2.937, 2 Ti at 2.995"}, {"element": "Ti", "height_ang": -1.77, "neighbours_ang": "1 Ti at 2.695, 1 Ti at 2.832, 2 Ti at 2.856, 2 Ti at 2.877, 1 Ti at 2.899, 2 Ti at 2.995, 2 Ti at 3.006"}, {"element": "Ti", "height_ang": -0.87, "neighbours_ang": "1 Ti at 2.695, 1 Ti at 2.821, 2 Ti at 2.877, 2 Ti at 2.931, 2 Ti at 2.995, 2 Ti at 3.006, 1 Ti at 3.123"}, {"element": "Ti", "height_ang": 4.2, "neighbours_ang": "2 Ti at 2.856, 1 Ti at 2.889, 2 Ti at 2.896, 2 Ti at 2.907, 3 Ti at 2.936, 2 Ti at 2.995"}], "cell_ang": [[2.995, 0.0, 0.0], [0.0, 4.732, 0.0], [0.299, 0.249, 22.608]], "atoms_ang": ["Ti 2.995 3.411 0.888", "Ti 1.497 1.046 1.664", "Ti 1.497 3.403 3.385", "Ti 2.995 1.037 4.180", "Ti 2.995 3.430 5.876", "Ti 1.497 1.039 6.691", "Ti 1.497 3.364 8.308", "Ti 2.995 0.918 9.208", "Ti 1.797 3.785 10.953", "Ti 0.299 1.339 11.853", "Ti 0.299 3.664 13.469", "Ti 1.797 1.273 14.284", "Ti 1.797 3.666 15.981", "Ti 0.299 1.300 16.775", "Ti 0.299 3.656 18.496", "Ti 1.797 1.292 19.272", "Ti 1.797 3.658 20.997", "Ti 0.299 1.293 21.770"]}}, "perfect_crystal_r2SCAN": {"space_group": "P6_3/mmc (194)", "unstrained_cell_to_which_the_indices_refer": {"a_ang": 2.936, "b_ang": 2.936, "c_ang": 4.639, "alpha": 90.0, "beta": 90.0, "gamma": 120.0}, "bulk_modulus_at_fixed_shape_and_sites_GPa": 117, "stress_xx_yy_zz_GPa_tension_positive": [3.4, 4.1, 0.0], "atoms": [{"element": "Ti", "neighbours_ang": "4 Ti at 2.903, 4 Ti at 2.913, 2 Ti at 2.932, 2 Ti at 2.995"}]}, "notes_on_the_results": {"doubts": ["r²SCAN gave atoms moments of up to 0.61 μB, though the host isn't a magnet. It tends to overstate metals' magnetism."]}, "run_times": ["r²SCAN relaxation of the perfect crystal, in the DFT code (2 atoms): 17 s on 8 vCPUs (AMD EPYC).", "a search of paths of slip on the learned potential PET-MAD (10 atoms): 23 s on 16 vCPUs (AMD EPYC).", "r²SCAN single points of the perfect crystal, in the DFT code, in which at least one calculation stopped for want of memory (18 atoms): 763 s on 8 vCPUs (AMD EPYC).", "r²SCAN relaxations and single points along a slip, in the DFT code, 2 runs (18 atoms): 2,803 to 4,261 s each on 16 vCPUs (AMD EPYC, Intel Xeon).", "r²SCAN relaxations and single points along a slip, in the DFT code, in which at least one calculation stopped for want of memory (18 atoms): 2,180 s on 16 vCPUs (Intel Xeon).", "r²SCAN relaxations and single points along a slip, in the DFT code (18 atoms): 902 s on one H100.", "PBEsol search for the perfect crystal's volume, in the DFT code (2 atoms): 5 s on 8 vCPUs (AMD EPYC).", "PBEsol single points on r²SCAN's structures, in the DFT code (18 atoms): 42 s on one H100.", "RPBE search for the perfect crystal's volume, in the DFT code (2 atoms): 7 s on 8 vCPUs (AMD EPYC).", "RPBE single points on r²SCAN's structures, in the DFT code (18 atoms): 46 s on one H100.", "LDA search for the perfect crystal's volume, in the DFT code (2 atoms): 5 s on 8 vCPUs (AMD EPYC).", "LDA single points on r²SCAN's structures, in the DFT code (18 atoms): 835 s on 16 vCPUs (Intel Xeon 6975P-C)."]}